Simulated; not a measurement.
{"series": "Adsorption of compounds of Hf on fluorinated wurtzite ZnO(10-10), with 11.9 F per nm²", "what_changes": "the ligands", "about": "These values are gathered from the members' own records, and the series may have further members that aren't given here. A pair of members is compared in the methods that have both. The methods disagree on it if two put it in opposite orders, each by more than any stated margin, and it's otherwise too close to tell if one is within that margin. Signs are counted likewise. A percentage is null where the mean size is within the margin. Agreement between methods doesn't show that they're right.", "quantities": [{"quantity": "adsorption energy, in eV", "methods_and_checks": ["Plane-wave PAW DFT, with one adsorbate in a periodic slab's cell. A learned potential proposed the poses, r²SCAN+rVV10 relaxed the best, and the other functionals took its lowest structure, which they relaxed again on metals and left as it was elsewhere, so another form may be lower in them. Each value is for the lowest structure found in which the adsorbate stays whole, counted from the clean slab and the free adsorbate, and is negative for binding. A member that reacted in every start, or in effect in its lowest structure, is missing. Reactions weren't searched for and no barrier was calculated, so a member with no remark on a lower product may be only metastable too. Members can also differ in their cell, as each one's coverage shows, and unlike surfaces in their slab's thickness and in how fully they're ended."], "members": [{"member": "HfCl4", "note": "0.7 per nm²; Hf bonded to the surface's O at 2.08 Å, with 2 Zn–F bonds of the slab opened; counted from a metastable form of the clean slab; the search also met a lower product of a reaction, at -3.17 eV in r²SCAN+rVV10; its class is unchecked against measurements", "r²SCAN+rVV10": -2.5, "rev-vdW-DF2": -1.54, "RPBE-D3": -0.88, "HSE06-D3": -2.16, "ωB97M-V": -2.48}, {"member": "Hf(NMe2)4", "note": "0.5 per nm²; Hf bonded to the surface's F at 2.16 Å, with 1 Zn–O bond of the slab opened; counted from a metastable form of the clean slab; its class is unchecked against measurements", "r²SCAN+rVV10": -2.94, "rev-vdW-DF2": -2.5, "RPBE-D3": -2.42, "HSE06-D3": -2.7, "ωB97M-V": -2.91}, {"member": "HfCp(NMe2)3", "note": "0.5 per nm²; Hf bonded to the surface's F at 2.17 Å, with 1 Zn–O bond of the slab opened; counted from a metastable form of the clean slab; its class is unchecked against measurements", "r²SCAN+rVV10": -2.62, "rev-vdW-DF2": -2.17, "RPBE-D3": -2.12, "HSE06-D3": -2.41, "ωB97M-V": -2.7}, {"member": "Hf(NEtMe)4", "note": "0.5 per nm²; Hf bonded to the surface's F at 2.15 Å, with 1 Zn–O bond of the slab opened; counted from a metastable form of the clean slab; its class is unchecked against measurements", "r²SCAN+rVV10": -2.98, "rev-vdW-DF2": -2.45, "RPBE-D3": -2.39, "HSE06-D3": -2.68, "ωB97M-V": -2.98}], "agreement": {"margin": 0.05, "all methods": {"on_each_member's_sign": {"agree": 4, "disagree": 0}, "on_each_pair's_order": {"agree": 5, "disagree": 0, "too_close_to_tell": 1}}, "rev-vdW-DF2 against r²SCAN+rVV10": {"on_each_member's_sign": {"agree": 4, "disagree": 0}, "on_each_pair's_order": {"agree": 5, "disagree": 0, "too_close_to_tell": 1}, "mean_difference": 0.595, "mean_absolute_difference_as_percent_of_the_mean_size": 21.6, "mean_absolute_difference_in_changes_between_members_as_percent_of_their_mean_size": 93.2}, "RPBE-D3 against r²SCAN+rVV10": {"on_each_member's_sign": {"agree": 4, "disagree": 0}, "on_each_pair's_order": {"agree": 5, "disagree": 0, "too_close_to_tell": 1}, "mean_difference": 0.807, "mean_absolute_difference_as_percent_of_the_mean_size": 29.3, "mean_absolute_difference_in_changes_between_members_as_percent_of_their_mean_size": 194.9}, "HSE06-D3 against r²SCAN+rVV10": {"on_each_member's_sign": {"agree": 4, "disagree": 0}, "on_each_pair's_order": {"agree": 5, "disagree": 0, "too_close_to_tell": 1}, "mean_difference": 0.272, "mean_absolute_difference_as_percent_of_the_mean_size": 9.9, "mean_absolute_difference_in_changes_between_members_as_percent_of_their_mean_size": 25.6}, "ωB97M-V against r²SCAN+rVV10": {"on_each_member's_sign": {"agree": 4, "disagree": 0}, "on_each_pair's_order": {"agree": 5, "disagree": 0, "too_close_to_tell": 1}, "mean_difference": -0.0075, "mean_absolute_difference_as_percent_of_the_mean_size": 1.2, "mean_absolute_difference_in_changes_between_members_as_percent_of_their_mean_size": 19.9}}}]}